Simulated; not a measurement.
{"capacitor": "A film of polar (Pca2₁) Hf₀.₅Zr₀.₅O₂ (001), 8 cation planes thick, at the polar bulk's lattice, between Ir(110) electrodes, polarised upwards, with one O moved from the film's outermost layer into the electrode at the top face", "model": "It's a periodic stack at 0 K, which starts as one domain with abrupt, coherent interfaces, though the search may move their outermost anions. One slab of the electrode joins the film's top to the next image's bottom, which shorts the capacitor. The cell's area is 79.2 Å², each plane has 6 of the film's cations, and the electrodes are strained onto it. The alloy is one ordered arrangement, with the same composition in every layer, so its gap can differ from a random alloy's. Unless a change is named, the film starts stoichiometric, with each face ending in half of a plane of O, one for each outermost cation. Polarisation is counted from the cubic fluorite's, with every O kept between its two planes of cations.", "method": "Plane-wave PAW DFT in VASP 6.6.1 at 520 eV, with 2 irreducible k-points, Gaussian smearing of 0.15 eV and no spin. For each face the learned potential PET-MAD proposed structures, from a basin-hopping search of the registry and the outermost atoms' places, at one orientation of the electrode. Where it found several low ones, they were ranked by three DFT steps each, in a film of 6 cation planes whose middle was held as in the bulk. The whole stack's atoms and its third cell vector were then relaxed in r²SCAN+rVV10, with PET-MAD proposing the steps. Every other method is a single point on that structure. In that relaxed stack PET-MAD tried 18 anions to take and 24 places for the atom. After three DFT steps its best starts had 0.09 eV and 0.00 eV over the one that was relaxed in r²SCAN+rVV10, as a neutral cell. The defect repeats every 79 Å² (1.3×10¹⁴ cm⁻²), with its nearest image 5.2 Å away. A defect can trade electrons with the electrodes, and a charged one is then a sheet of charge, which can cost more than a dilute one would. No atom enters or leaves the cell. Where atoms took each other's sites, the defect is given where it ended. The emptied site is carried with the cation planes beside it. The bands' shifts are those of the electrostatic potential at the cations. A barrier is the distance from the Fermi level to the film's band edge, extrapolated to its outermost cations along the straight line of the electrostatic potential at its middle's atoms, whose slope is the field. In a polar (001) fluorite that line is fitted with a tail from each face, which falls to 31% a plane, so its field is the one that the middle would have without the faces' distortions. r²SCAN+rVV10's edges are those of a crystal that repeats the film's middle, on a Γ-centred mesh and without spin–orbit coupling. A layer's offset is null where it lacks a fifth or more of the bulk's anions. The outermost layer has the O on both sides of the outermost cations.", "known_errors": "Against measurements of which electrode takes more oxygen from Hf₀.₅Zr₀.₅O₂, three of four pairs are in the right order, which just misses our mark. TiN rightly comes before RuO₂, Mo and Pt, but W wrongly comes after Pt, by 0.3 eV (9%). Faces of nearly the same energy can have very different barriers, and the search can miss a lower one. Between HfO₂, Hf₀.₅Zr₀.₅O₂ and ZrO₂ on one electrode, beyond the usual shift between those films, 30% of the barriers differed by over 0.25 eV (14% of their mean), and the worst by 2.5 eV, which can reverse the change on switching. So such a difference may come from the face that was found, and not from the film or electrode.", "numerical_checks": "The relaxation took 7 DFT points, and left a largest force of 0.019 eV/Å. A single point with spin ended with no moment over 0.05 µB.", "doubts": ["Some of these results are doubtful; see the notes after them."], "the_film's_bulk": {"lattice": "stress-free", "atoms_in_its_cell": 12, "that_cell's_r²SCAN+rVV10_edges_A": [5.245, 5.035, 5.057], "angles_deg": [90.0, 90.0, 90.0], "gaps_eV": {"r²SCAN+rVV10": 4.59, "PBEsol": 4.03, "LDA": 3.97, "RPBE": 4.14, "TASK": 5.33, "HSE06": 5.75}, "the_polar_phase's_r²SCAN+rVV10_polarisation_across_the_film_uC_per_cm2": 54.7, "its_PBEsol_optical_permittivity": 5.22}, "the_electrodes": {"crystal": "fcc Ir", "face": "Ir(110)", "r²SCAN+rVV10_bulk_a_b_c_A": [3.847, 3.847, 3.847], "principal_strains_to_fit_the_film_percent": [-1.8, -3.6], "atomic_planes": 7, "atoms_in_its_first_plane": {"Ir": 8}}, "energy_to_make_it_eV": {"r²SCAN+rVV10": 4.81, "PBEsol": 5.03, "LDA": 5.13, "RPBE": 4.21, "the_methods_agree_in_sign": "yes", "PBEsol_on_a_finer_k-mesh": 4.96}, "without_the_defect": {"outcome": "It stays polar, with 106% of the bulk's polarisation across its middle.", "r²SCAN+rVV10_barriers_at_the_bottom_and_top_eV": {"for_electrons": [2.17, 2.53], "for_holes": [2.43, 2.07]}, "r²SCAN+rVV10_upward_field_MV_per_cm": 2.0}, "r²SCAN+rVV10_surroundings": {"the_emptied_site": {"height_above_the_bottom_cation_plane_A": 18.01, "its_nearest_atoms_before_A": "Hf 2.00; Zr 2.04; Ir 2.15; O 2.70; O 2.79; O 2.85; O 2.87; O 2.89", "and_after_A": "Hf 1.82; Ir 1.87; O 2.01; Zr 2.03; O 2.63; O 2.82; O 2.84; Ir 2.95"}, "the_moved_or_added_atom": {"height_above_the_bottom_cation_plane_A": 21.18, "its_nearest_atoms_A": "Ir 1.97; Ir 2.01; Ir 2.03; Ir 2.09", "Bader_charge_e": -0.88, "depth_past_the_electrode's_first_plane_of_metal_A": 1.33}, "electrons_that_the_electrode's_own_atoms_gain_at_the_bottom_and_top_by_Bader": [-0.02, 0.14], "cation_planes_from_the_bottom": {"height_A": [0.0, 2.51, 5.04, 7.57, 10.09, 12.61, 15.11, 17.53], "cations'_offset_above_their_layer's_anions_A": [null, 0.3, 0.31, 0.31, 0.31, 0.32, 0.33, null], "that_offset_in_the_bulk_A": [0.29, 0.29, 0.29, 0.29, 0.29, 0.29, 0.29, 0.29], "states_at_the_Fermi_level_per_eV_and_cation": [0.044, 0.0037, 0.00018, 1.3e-05, 2.7e-05, 0.00035, 0.0042, 0.084], "cations'_mean_Bader_charge_e": [2.6, 2.67, 2.67, 2.67, 2.67, 2.67, 2.66, 2.42], "that_offset_without_the_defect_A": [null, 0.3, 0.31, 0.31, 0.31, 0.32, 0.33, null], "the_defect's_shift_of_the_bands_against_the_Fermi_level_eV": [-0.03, -0.03, -0.04, -0.05, -0.06, -0.07, -0.09, -0.05]}}, "r²SCAN+rVV10_structure": {"formula": "O96Hf24Zr24Ir56", "cell_A": [[5.245, 0.0, 0.0], [0.005, 15.105, 0.0], [0.606, 0.171, 31.144]], "only_these_atoms_are_printed": "those within 4.5 Å of the defect", "the_emptied_site_x_y_z_A": [4.51, 0.85, 18.01], "atoms_x_y_z_A": "Hf 5.05 14.91 15.08; Zr 2.46 2.65 15.13; O 0.79 1.57 15.50; O 3.71 1.11 16.18; O 1.20 3.95 16.45; O 3.88 3.69 16.46; O 3.93 13.66 16.47; O 1.24 14.21 16.49; Hf 5.20 2.35 17.25; Zr 2.66 5.15 17.40; Hf 0.16 12.64 17.60; Zr 2.78 14.93 17.74; O 4.49 5.99 17.79; O 1.97 7.06 17.83; O 1.77 1.61 17.84; Ir 1.72 6.03 19.64; Ir 4.34 1.55 19.74; Ir 1.76 1.62 19.88; Ir 4.32 13.70 19.91; Ir 4.34 6.00 19.91; Ir 0.34 3.71 19.92; Ir 1.68 13.69 19.94; Ir 3.27 3.69 20.88; O 1.61 4.81 21.18; Ir 2.99 7.83 21.29; Ir 0.37 7.82 21.30; Ir 0.39 0.18 21.54; Ir 3.02 0.19 21.58; Ir 4.25 5.80 22.54; Ir 1.72 2.19 22.66; Ir 4.34 2.17 22.81; Ir 1.63 5.93 22.84; Ir 3.01 7.84 23.99; Ir 0.36 7.85 24.00; Ir 0.37 4.04 24.08; Ir 2.99 4.05 24.11; Ir 1.68 6.00 25.45"}, "notes_on_the_results": {"doubts": ["Atoms near the defect ended up to 1.2 Å from their sites, so the energy includes their moving, and it may be spread over several sites.", "At one face or both, the electrode's atoms moved by a median of up to 0.3 Å against the film, so the energy includes its sliding or rearranging."]}, "run_times": ["r²SCAN+rVV10 relaxation of the film's bulk crystal in VASP (12 atoms): 974 s on 32 vCPUs (AMD EPYC).", "r²SCAN+rVV10, PBEsol, LDA, RPBE, TASK band edges of the film's bulk crystal in VASP (12 atoms): 110 s on 32 vCPUs (AMD EPYC).", "HSE06 band edges of the film's bulk crystal in VASP (12 atoms): 2,856 s on 32 vCPUs (AMD EPYC).", "r²SCAN+rVV10 Berry phases and PBEsol optical permittivity of the film's bulk crystal in VASP (12 atoms): 1,084 s on 32 vCPUs (AMD EPYC).", "r²SCAN+rVV10 relaxation of an electrode's bulk crystal in VASP (4 atoms): 359 s on 16 vCPUs (AMD EPYC).", "search for an interface's structure with the learned potential PET-MAD, 2 runs (128 atoms): 910 to 1,161 s each on 32 vCPUs (AMD EPYC).", "first relaxation of a capacitor with the learned potential PET-MAD, 8 runs (164 to 200 atoms): 18 to 28 s each on 8 vCPUs (Intel Xeon).", "r²SCAN+rVV10 relaxation of a capacitor in VASP, with steps from PET-MAD, 11 runs (164 to 200 atoms): 1,592 to 5,607 s each on 32 vCPUs (AMD EPYC, Intel Xeon).", "search for a defect's site with the learned potential PET-MAD, 2 runs (200 atoms): 369 to 389 s each on 32 vCPUs (Intel Xeon).", "r²SCAN+rVV10 single point of a capacitor in VASP, with Bader charges by critic2, 2 runs (200 atoms): 1,857 to 2,499 s each on 32 vCPUs (AMD EPYC).", "PBEsol, LDA, RPBE single points of a capacitor in VASP, 2 runs (200 atoms): 1,721 to 1,904 s each on 32 vCPUs (AMD EPYC).", "PBEsol single point of a capacitor in VASP, 2 runs (200 atoms): 2,077 to 2,212 s each on 32 vCPUs (AMD EPYC).", "r²SCAN+rVV10 single point of a capacitor with spin in VASP, 2 runs (200 atoms): 3,495 to 3,697 s each on 32 vCPUs (AMD EPYC).", "TASK single point of a capacitor in VASP (200 atoms): 2,115 s on 32 vCPUs (AMD EPYC).", "r²SCAN+rVV10 band edges and Berry phase of a crystal that repeats the film's middle in VASP (12 atoms): 93 s on 32 vCPUs (AMD EPYC)."]}